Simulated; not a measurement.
{"series": "Adsorption of compounds of Ti on 4H-SiC(0001), with one H on each top Si atom", "what_changes": "the ligands", "about": "These values are gathered from the members' own records, and the series may have further members that aren't given here. A pair of members is compared in the methods that have both. The methods disagree on it if two put it in opposite orders, each by more than any stated margin, and it's otherwise too close to tell if one is within that margin. Signs are counted likewise. A percentage is null where the mean size is within the margin. Agreement between methods doesn't show that they're right.", "quantities": [{"quantity": "adsorption energy, in eV", "methods_and_checks": ["Plane-wave PAW DFT, with one adsorbate in a periodic slab's cell. A learned potential proposed the poses, r²SCAN+rVV10 relaxed the best, and the other functionals took its lowest structure, which they relaxed again on metals and left as it was elsewhere, so another form may be lower in them. Each value is for the lowest structure found in which the adsorbate stays whole, counted from the clean slab and the free adsorbate, and is negative for binding. A member that reacted in every start, or in effect in its lowest structure, is missing. Reactions weren't searched for and no barrier was calculated, so a member with no remark on a lower product may be only metastable too. Members can also differ in their cell, as each one's coverage shows, and unlike surfaces in their slab's thickness and in how fully they're ended."], "members": [{"member": "TiCl4", "note": "1.0 per nm²; no bond to the surface; its class is unchecked against measurements", "r²SCAN+rVV10": -0.3, "rev-vdW-DF2": -0.29, "RPBE-D3": -0.35, "HSE06-D3": -0.5, "ωB97M-V": -0.39}, {"member": "Ti(NMe2)4", "note": "1.0 per nm²; no bond to the surface; without the slab its periodic images attract it by 0.04 eV in r²SCAN+rVV10; its class is unchecked against measurements", "r²SCAN+rVV10": -0.54, "rev-vdW-DF2": -0.53, "RPBE-D3": -0.59, "HSE06-D3": -0.73, "ωB97M-V": -0.68}, {"member": "Ti(OiPr)4", "note": "0.6 per nm²; no bond to the surface; its class is unchecked against measurements", "r²SCAN+rVV10": -0.74, "rev-vdW-DF2": -0.72, "RPBE-D3": -0.78, "HSE06-D3": -0.98, "ωB97M-V": -0.93}], "agreement": {"margin": 0.05, "all methods": {"on_each_member's_sign": {"agree": 3, "disagree": 0}, "on_each_pair's_order": {"agree": 3, "disagree": 0}}, "rev-vdW-DF2 against r²SCAN+rVV10": {"on_each_member's_sign": {"agree": 3, "disagree": 0}, "on_each_pair's_order": {"agree": 3, "disagree": 0}, "mean_difference": 0.0133, "mean_absolute_difference_as_percent_of_the_mean_size": 2.5, "mean_absolute_difference_in_changes_between_members_as_percent_of_their_mean_size": 2.3}, "RPBE-D3 against r²SCAN+rVV10": {"on_each_member's_sign": {"agree": 3, "disagree": 0}, "on_each_pair's_order": {"agree": 3, "disagree": 0}, "mean_difference": -0.0467, "mean_absolute_difference_as_percent_of_the_mean_size": 8.9, "mean_absolute_difference_in_changes_between_members_as_percent_of_their_mean_size": 2.3}, "HSE06-D3 against r²SCAN+rVV10": {"on_each_member's_sign": {"agree": 3, "disagree": 0}, "on_each_pair's_order": {"agree": 3, "disagree": 0}, "mean_difference": -0.21, "mean_absolute_difference_as_percent_of_the_mean_size": 39.9, "mean_absolute_difference_in_changes_between_members_as_percent_of_their_mean_size": 11.4}, "ωB97M-V against r²SCAN+rVV10": {"on_each_member's_sign": {"agree": 3, "disagree": 0}, "on_each_pair's_order": {"agree": 3, "disagree": 0}, "mean_difference": -0.14, "mean_absolute_difference_as_percent_of_the_mean_size": 26.6, "mean_absolute_difference_in_changes_between_members_as_percent_of_their_mean_size": 22.7}}}]}